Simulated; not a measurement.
{"series": "Wet etching by OH⁻, with 1 further water molecule: M(OH)₂ with two M′H₃ groups, one of which leaves", "what_changes": "the elements M and M′", "about": "These values are gathered from the members' own records, and the series may have further members that aren't given here. A pair of members is compared in the methods that have both. The methods disagree on it if two put it in opposite orders, each by more than any stated margin, and it's otherwise too close to tell if one is within that margin. Signs are counted likewise. A percentage is null where the mean size is within the margin. Agreement between methods doesn't show that they're right.", "quantities": [{"quantity": "the free-energy barrier at 25 °C, in kJ/mol, as the largest rise from the separate reactants, their complex or an intermediate", "methods_and_checks": ["Each cluster is a free molecule, whose name gives the bond that breaks after a dash, or as atoms 1 and 2 of its SMILES, and one step's rate isn't a film's etch rate. The functionals' values are def2-TZVPD single points by PySCF 2.15.1, in SMD water unless another continuum is named, on B3LYP-D4's structures, which a learned potential proposed, and with B3LYP-D4's vibrations. Any CCSD(T) is Psi4 1.11's DLPNO, with MP2's correction to the basis limit and ωB97M-V's solvation. The separate reactants are the cluster alone, and the etchant with its waters, each at 1 mol/L but for water, which is pure. Every method's barrier is along the path whose top is the lowest found by ωB97M-V, though it may start from a minimum beside that path, and every method's highest free energy is on that same path, which needn't be the lowest by the other methods. These calculations missed their check against measurements. ωB97M-V's barriers are 13 kJ/mol (17%) off on average for molecules in water, and order 49 of 53 clearly different pairs rightly, but its differences are about as far off as the measured ones are large. Against films' etch rates it's 27 kJ/mol (30%) off for Si, Ge and their compounds, and 44 (54%) too low for metals' oxides. It orders only 24 of 35 clear pairs of films rightly, and wrongly makes nitride faster than silica in dilute HF, and Ge slower than Si in H₂O₂.", "The continuum alone hydrates a small ion too weakly, so with few waters the separate reactants lie too high, by tens of kJ/mol where there are none, and the levels above them are too low. The barrier can still be much higher, with so little water to carry a proton or hydrate the group that leaves.", "Water's own path also runs in such a bath, so a barrier above water's doesn't mean that this etchant slows the step."], "members": [{"member": "Si(SiH₃)(OH)₂–SiH₃", "note": "Associative.", "ωB97M-V": 42.4, "PBE0-D3(BJ)": 46.9, "r²SCAN-D4": 43.6, "LC-ωPBE-D3(BJ)": 41.9, "CCSD(T)": 50.1, "ωB97M-V in C-PCM": 39.5}, {"member": "Si(GeH₃)(OH)₂–GeH₃", "note": "Associative.", "ωB97M-V": 51.7, "PBE0-D3(BJ)": 57.3, "r²SCAN-D4": 54.9, "LC-ωPBE-D3(BJ)": 52.0, "ωB97M-V in C-PCM": 50.7}, {"member": "Ge(SiH₃)(OH)₂–SiH₃", "note": "Associative.", "ωB97M-V": 59.1, "PBE0-D3(BJ)": 65.0, "r²SCAN-D4": 69.1, "LC-ωPBE-D3(BJ)": 72.4, "CCSD(T)": 71.0, "ωB97M-V in C-PCM": 51.2}, {"member": "Ge(GeH₃)(OH)₂–GeH₃", "note": "Associative.", "ωB97M-V": 57.2, "PBE0-D3(BJ)": 60.7, "r²SCAN-D4": 50.6, "LC-ωPBE-D3(BJ)": 64.9, "ωB97M-V in C-PCM": 44.8}], "agreement": {"margin": 4.0, "all methods": {"on_each_member's_sign": {"agree": 4, "disagree": 0}, "on_each_pair's_order": {"agree": 3, "disagree": 1, "too_close_to_tell": 2}}, "PBE0-D3(BJ) against ωB97M-V": {"on_each_member's_sign": {"agree": 4, "disagree": 0}, "on_each_pair's_order": {"agree": 4, "disagree": 0, "too_close_to_tell": 2}, "mean_difference": 4.87, "mean_absolute_difference_as_percent_of_the_mean_size": 9.3, "mean_absolute_difference_in_changes_between_members_as_percent_of_their_mean_size": 14.9}, "r²SCAN-D4 against ωB97M-V": {"on_each_member's_sign": {"agree": 4, "disagree": 0}, "on_each_pair's_order": {"agree": 4, "disagree": 1, "too_close_to_tell": 1}, "mean_difference": 1.95, "mean_absolute_difference_as_percent_of_the_mean_size": 10.0, "mean_absolute_difference_in_changes_between_members_as_percent_of_their_mean_size": 93.2}, "LC-ωPBE-D3(BJ) against ωB97M-V": {"on_each_member's_sign": {"agree": 4, "disagree": 0}, "on_each_pair's_order": {"agree": 5, "disagree": 0, "too_close_to_tell": 1}, "mean_difference": 5.2, "mean_absolute_difference_as_percent_of_the_mean_size": 10.4, "mean_absolute_difference_in_changes_between_members_as_percent_of_their_mean_size": 87.8}, "ωB97M-V in C-PCM against ωB97M-V": {"on_each_member's_sign": {"agree": 4, "disagree": 0}, "on_each_pair's_order": {"agree": 3, "disagree": 1, "too_close_to_tell": 2}, "mean_difference": -6.05, "mean_absolute_difference_as_percent_of_the_mean_size": 11.5, "mean_absolute_difference_in_changes_between_members_as_percent_of_their_mean_size": 70.5}, "CCSD(T) against ωB97M-V": {"on_each_member's_sign": {"agree": 2, "disagree": 0}, "on_each_pair's_order": {"agree": 1, "disagree": 0}, "mean_difference": 9.8, "mean_absolute_difference_as_percent_of_the_mean_size": 19.3, "mean_absolute_difference_in_changes_between_members_as_percent_of_their_mean_size": 25.1}}}, {"quantity": "the path's highest free energy above the separate reactants at 25 °C, in kJ/mol", "methods_and_checks": ["Each cluster is a free molecule, whose name gives the bond that breaks after a dash, or as atoms 1 and 2 of its SMILES, and one step's rate isn't a film's etch rate. The functionals' values are def2-TZVPD single points by PySCF 2.15.1, in SMD water unless another continuum is named, on B3LYP-D4's structures, which a learned potential proposed, and with B3LYP-D4's vibrations. Any CCSD(T) is Psi4 1.11's DLPNO, with MP2's correction to the basis limit and ωB97M-V's solvation. The separate reactants are the cluster alone, and the etchant with its waters, each at 1 mol/L but for water, which is pure. Every method's barrier is along the path whose top is the lowest found by ωB97M-V, though it may start from a minimum beside that path, and every method's highest free energy is on that same path, which needn't be the lowest by the other methods. These calculations missed their check against measurements. ωB97M-V's barriers are 13 kJ/mol (17%) off on average for molecules in water, and order 49 of 53 clearly different pairs rightly, but its differences are about as far off as the measured ones are large. Against films' etch rates it's 27 kJ/mol (30%) off for Si, Ge and their compounds, and 44 (54%) too low for metals' oxides. It orders only 24 of 35 clear pairs of films rightly, and wrongly makes nitride faster than silica in dilute HF, and Ge slower than Si in H₂O₂.", "The continuum alone hydrates a small ion too weakly, so with few waters the separate reactants lie too high, by tens of kJ/mol where there are none, and the levels above them are too low. The barrier can still be much higher, with so little water to carry a proton or hydrate the group that leaves.", "Water's own path also runs in such a bath, so a barrier above water's doesn't mean that this etchant slows the step."], "members": [{"member": "Si(SiH₃)(OH)₂–SiH₃", "ωB97M-V": 13.7, "PBE0-D3(BJ)": 14.6, "r²SCAN-D4": 6.2, "LC-ωPBE-D3(BJ)": 18.7, "CCSD(T)": 20.2, "ωB97M-V in C-PCM": -2.9}, {"member": "Si(GeH₃)(OH)₂–GeH₃", "ωB97M-V": 22.6, "PBE0-D3(BJ)": 24.9, "r²SCAN-D4": 16.6, "LC-ωPBE-D3(BJ)": 29.2, "ωB97M-V in C-PCM": 2.7}, {"member": "Ge(SiH₃)(OH)₂–SiH₃", "ωB97M-V": 50.1, "PBE0-D3(BJ)": 50.8, "r²SCAN-D4": 50.4, "LC-ωPBE-D3(BJ)": 64.1, "CCSD(T)": 56.7, "ωB97M-V in C-PCM": 29.1}, {"member": "Ge(GeH₃)(OH)₂–GeH₃", "ωB97M-V": 49.5, "PBE0-D3(BJ)": 46.8, "r²SCAN-D4": 32.2, "LC-ωPBE-D3(BJ)": 58.0, "ωB97M-V in C-PCM": 21.4}], "agreement": {"margin": 4.0, "all methods": {"on_each_member's_sign": {"agree": 2, "disagree": 0, "too_close_to_tell": 2}, "on_each_pair's_order": {"agree": 5, "disagree": 0, "too_close_to_tell": 1}}, "PBE0-D3(BJ) against ωB97M-V": {"on_each_member's_sign": {"agree": 4, "disagree": 0}, "on_each_pair's_order": {"agree": 5, "disagree": 0, "too_close_to_tell": 1}, "mean_difference": 0.3, "mean_absolute_difference_as_percent_of_the_mean_size": 4.9, "mean_absolute_difference_in_changes_between_members_as_percent_of_their_mean_size": 11.2}, "r²SCAN-D4 against ωB97M-V": {"on_each_member's_sign": {"agree": 4, "disagree": 0}, "on_each_pair's_order": {"agree": 5, "disagree": 0, "too_close_to_tell": 1}, "mean_difference": -7.62, "mean_absolute_difference_as_percent_of_the_mean_size": 22.9, "mean_absolute_difference_in_changes_between_members_as_percent_of_their_mean_size": 39.9}, "LC-ωPBE-D3(BJ) against ωB97M-V": {"on_each_member's_sign": {"agree": 4, "disagree": 0}, "on_each_pair's_order": {"agree": 5, "disagree": 0, "too_close_to_tell": 1}, "mean_difference": 8.52, "mean_absolute_difference_as_percent_of_the_mean_size": 25.1, "mean_absolute_difference_in_changes_between_members_as_percent_of_their_mean_size": 21.2}, "ωB97M-V in C-PCM against ωB97M-V": {"on_each_member's_sign": {"agree": 2, "disagree": 0, "too_close_to_tell": 2}, "on_each_pair's_order": {"agree": 5, "disagree": 0, "too_close_to_tell": 1}, "mean_difference": -21.4, "mean_absolute_difference_as_percent_of_the_mean_size": 63.0, "mean_absolute_difference_in_changes_between_members_as_percent_of_their_mean_size": 26.2}, "CCSD(T) against ωB97M-V": {"on_each_member's_sign": {"agree": 2, "disagree": 0}, "on_each_pair's_order": {"agree": 1, "disagree": 0}, "mean_difference": 6.55, "mean_absolute_difference_as_percent_of_the_mean_size": 20.5, "mean_absolute_difference_in_changes_between_members_as_percent_of_their_mean_size": 0.3}}}]}